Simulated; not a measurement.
{"material": "P6₃/mmc C(0001) on R-3m CuGaO₂(01-12)", "family": "metals on semiconductors and insulators", "design": {"substrate": "CuGaO2", "film": "C P6_3/mmc", "fit": 1}, "method": "One abrupt interface between two stoichiometric slabs in vacuum, at 0 K, with the film strained to the substrate. Indices are on the axes of each space group's standard setting. Each crystal was relaxed beforehand in r²SCAN+rVV10 in VASP. The learned potential PET-MAD ranked its faces and endings, and with D3 chose the arrangement, and but for magnetic metals and some other magnets set the film's thinning and inner displacements and each slab's far face, which DFT holds as they are. r²SCAN+rVV10 in our DFT code (PAW, 480 eV, dipole correction) relaxed up to 6 Å on each side of the interface, and the same atoms of each slab alone, for up to three pairs of endings. The values are those of the pair with the highest work of separation less the cost of its two cuts, which is the potential's less what the bare slabs gain in DFT. Band edges are those of the unstrained bulk crystals in HSE06, plus any spin–orbit shift from r²SCAN in VASP, lined up by the atoms' potentials in each slab's middle, and followed to the interface along any field there.", "check_against_measurements": {"summary": "The barriers were compared with published measurements on 249 pairs, whatever face was measured and with a pair's two barriers related by its measured gap, and were 0.45 eV off for electrons and 0.53 for holes (root mean square), with the largest misses on wide gaps. Their differences between two substrates under one metal beat predicting none, though for electrons only narrowly without the gaps of over 5 eV, but those between two metals on one substrate didn't: they were 0.44 eV off against 0.38, though 70% of those measured at 0.2 eV or more had the right sign. The works were compared with those of 62 pairs, mostly from liquid drops on ceramics or glass and then raised by 28% (the median by which the solid metals' calculated surface energies exceed their liquids' measured surface tensions), and were 0.76 J/m² too high on average, most of all on nitrides, SiC and diamond, and their differences were worse than predicting none (1.04 against 0.54 J/m²). The dipole is unchecked. Where two metals' barriers were calculated to differ by 0.65 eV or more, the measured difference was typically a third of that, so a ranking of metals is the calculation's, and may not hold in real contacts. The 25 electron barriers that were calculated at 0.6 eV or less, with 1.5 eV or more for holes, were 0.5 eV too low on average. About a fifth of the library was added after this comparison: most of its magnets, ordered alloys and semimetals, every crystal of over 24 atoms, and those with Pr, Nd or a noble gas. Eleven electron barriers with those metals, seven of them Cr's, were then 0.77 eV off, or 0.43 without Cr on BN, which was 2.2 eV too low. Three more were stopped unfinished.", "properties": {"electron barrier": {"bar": "missed, with an error in a change of substrate of 0.63 eV, against a bar of 0.40 and 1.31 for predicting no change", "least_change_taken_as_resolved": "0.65 eV"}, "hole barrier": {"bar": "missed, with an error in a change of substrate of 0.80 eV, against a bar of 0.40 and 1.71 for predicting no change", "least_change_taken_as_resolved": "0.8 eV"}}, "failed": {"a barrier's change between two metals on one substrate": "an error of 0.44 eV, against a bar of 0.40 and 0.38 for predicting no change", "work of separation": "an error in a change of 1.04 J/m², against a bar of 0.45 and 0.54 for predicting no change"}}, "known_limit": "Against measurements of liquid metals on crystals with a gap, this method's works of separation did worse than predicting no change. They are those of ideal, clean faces, and can be many times the measured ones, above all on diamond, SiC and nitrides. Our DFT code often warns that a k-mesh, which is shifted off Γ, lacks the crystal's symmetry. For 107 bulk crystals with that warning, the HSE06 gaps were within 0.1 eV of VASP's. Its effect on the slabs is untested.", "warnings": ["Nothing tests how far the two crystals would react in time, or whether this interface could be grown. Other faces, endings or oxygen contents can give very different values."], "caution": "Some of these results are doubtful; see the notes after them.", "substrate": {"formula": "CuGaO2", "space_group": "R-3m", "lattice_lengths_A": [2.96, 2.96, 17.18], "face": "(01-12)", "cells_in_the_ending": 1, "outer_planes_before_relaxing": "O, CuGa at 0.5 Å, O at 1.1 Å, O at 2.5 Å", "on_the_relaxed_bare_face": "each element's outermost atom lies at a depth of 0.0 Å for O, 0.6 Å for Cu and 0.6 Å for Ga", "hse06_gap_eV": 2.44, "r2scan_rvv10_gap_without_spin_orbit_coupling_eV": 1.27, "spin_orbit_coupling_included": true, "bare_ionisation_energy_eV": 5.92, "bare_electron_affinity_eV": 3.48}, "film": {"formula": "C", "space_group": "P6_3/mmc", "lattice_lengths_A": [2.456, 2.456, 6.64], "face": "(0001)", "cells_in_the_ending": 1, "outer_planes_before_relaxing": "C₂, C₂ at 3.3 Å", "note": "The lattice lengths are the unstrained crystal's, and the bare levels the strained film's.", "bare_work_function_eV": 4.35}, "fit": "10 cells of C(0001) on 3 of CuGaO₂(01-12), with [5-4-10] along [20-2-1], in 53.1 Å² and 188 atoms; the film is strained by +2.8% and −1.2% in the plane and +0.3% along its normal", "values": {"electron_barrier_eV": 1.19, "hole_barrier_eV": 1.25, "work_of_separation_J_per_m2": 0.41, "shortest_distance_across_A": 2.98, "interface_dipole_eV": -0.32}, "standard_errors": {"electron_barrier_eV": 0.12, "hole_barrier_eV": 0.12, "interface_dipole_eV": 0.12}, "definitions": {"electron_barrier_eV": "The substrate's conduction edge less the Fermi level.", "hole_barrier_eV": "The Fermi level less the substrate's valence edge.", "work_of_separation_J_per_m2": "The energy to part the interface into two relaxed slabs, with the film still strained.", "shortest_distance_across_A": "The shortest distance between an atom of the substrate and one of the film.", "interface_dipole_eV": "How far joining raises the film's levels against the substrate's, from where a common vacuum level puts them.", "standard_errors": "Rough allowances for tied endings, a field in a slab, charge in r²SCAN's bands or a semimetal's gap on the k-mesh. They aren't statistical, and leave out the method's own error."}, "search": ["the learned potential PET-MAD, with D3's dispersion, relaxed 32 placings, and has a work of separation of 0.31 J/m² for this one", "CuGaO₂ ends, before relaxing and in one cell of its face, in O, CuGa at 0.5 Å, O at 1.1 Å, O at 2.5 Å", "C ends, before relaxing and in one cell of its face, in C₂, C₂ at 3.3 Å"], "other_endings": [], "bonding": "shortest distance across 2.98 Å (C–O, the film's atom first); contacts within 1.17 times their covalent radii and 0.7 Å of both atoms' shortest: none", "structure": {"cell_A": [[2.96, 5.976, 0.0], [-5.92, 5.976, 0.0], [0.0, 0.0, 48.0]], "symbols": "O Cu Ga O O Cu Ga O O Cu Ga O O Cu Ga O O Cu Ga O O Cu Ga O O Cu Ga O O Cu Ga O O Cu Ga O O Cu Ga O O Cu Ga O O Cu Ga O O Cu Ga O O Cu Ga O O Cu Ga O O Cu Ga O O Cu Ga O O Cu Ga O O Cu Ga O O Cu Ga O O Cu Ga O O Cu Ga O O Cu Ga O O Cu Ga O O Cu Ga O O Cu Ga O O Cu Ga O C C C C C C C C C C C C C C C C C C C C C C C C C C C C C C C C C C C C C C C C C C C C C C C C C C C C C C C C C C C C C C C C C C C C C C C C C C C C C C C C", "substrate_atoms": 108, "positions_from_the_learned_potential_A": [[-2.96, 7.83, 7.03], [-2.96, 6.06, 7.6], [-1.48, 8.84, 7.62], [-2.96, 4.23, 7.98], [-1.48, 8.59, 9.53], [-1.48, 6.81, 10.03], [-2.96, 9.82, 9.97], [-4.44, 5.04, 10.51], [-2.96, 9.33, 11.91], [-2.96, 7.55, 12.44], [-4.44, 4.57, 12.44], [-2.96, 5.78, 12.96], [-1.48, 10.06, 14.36], [-1.48, 8.29, 14.89], [-2.96, 11.28, 14.89], [-1.48, 6.51, 15.42], [-2.96, 10.79, 16.82], [-2.96, 9.02, 17.35], [-1.48, 6.03, 17.35], [-0.0, 7.25, 17.88], [-4.44, 5.55, 19.28], [-1.48, 9.75, 19.8], [-2.96, 6.77, 19.8], [-1.48, 7.98, 20.33], [-2.96, 6.28, 21.73], [-2.96, 10.49, 22.26], [-1.48, 7.5, 22.26], [-0.0, 8.7, 22.78], [-1.48, 7.02, 24.19], [-4.44, 5.25, 24.66], [-2.96, 8.22, 24.72], [-1.48, 9.45, 25.16], [-2.96, 7.84, 26.72], [-2.97, 6.02, 27.12], [-1.48, 9.19, 27.08], [-2.97, 4.24, 27.64], [-0.0, 1.85, 7.03], [0.0, 0.08, 7.6], [-4.44, 8.84, 7.62], [-2.96, 10.2, 7.98], [-4.44, 8.59, 9.53], [-4.44, 6.81, 10.03], [-0.0, 3.85, 9.97], [1.48, 5.04, 10.51], [0.0, 3.35, 11.91], [-0.0, 1.58, 12.44], [1.48, 4.57, 12.44], [-2.96, 11.76, 12.96], [1.48, 4.09, 14.36], [-4.44, 8.29, 14.89], [0.0, 5.3, 14.89], [-4.44, 6.51, 15.42], [0.0, 4.82, 16.82], [-0.0, 3.04, 17.35], [-4.44, 6.03, 17.35], [-2.96, 7.25, 17.88], [1.48, 5.55, 19.28], [1.48, 3.78, 19.8], [-0.0, 0.79, 19.8], [-4.44, 7.98, 20.33], [0.0, 0.31, 21.73], [-0.0, 4.51, 22.26], [-4.44, 7.5, 22.26], [-2.96, 8.7, 22.78], [-4.44, 7.02, 24.19], [1.48, 5.25, 24.66], [-0.0, 2.24, 24.72], [1.48, 3.47, 25.16], [0.0, 1.87, 26.72], [0.0, 0.05, 27.12], [1.48, 3.22, 27.07], [-2.96, 10.22, 27.64], [-0.0, 7.83, 7.03], [0.0, 6.06, 7.6], [-1.48, 2.86, 7.62], [0.0, 4.23, 7.98], [-1.48, 2.61, 9.53], [1.48, 6.81, 10.03], [-2.96, 3.85, 9.97], [-1.48, 5.04, 10.51], [-2.96, 3.35, 11.91], [0.0, 7.55, 12.44], [-1.48, 4.57, 12.44], [-0.0, 5.78, 12.96], [-1.48, 4.09, 14.36], [-1.48, 2.31, 14.89], [-2.96, 5.3, 14.89], [1.48, 6.51, 15.42], [-2.96, 4.82, 16.82], [-2.96, 3.04, 17.35], [1.48, 6.03, 17.35], [-0.0, 1.27, 17.88], [-1.48, 5.55, 19.28], [-1.48, 3.78, 19.8], [-0.0, 6.77, 19.8], [-1.48, 2.0, 20.33], [0.0, 6.28, 21.73], [-2.96, 4.51, 22.26], [-1.48, 1.52, 22.26], [-0.0, 2.73, 22.78], [1.48, 7.02, 24.19], [-1.48, 5.25, 24.66], [-0.0, 8.22, 24.72], [-1.48, 3.47, 25.16], [-0.0, 7.84, 26.72], [-0.0, 6.02, 27.11], [-1.49, 3.22, 27.08], [-0.01, 4.24, 27.64], [2.47, 5.31, 40.97], [-0.09, 0.72, 40.97], [2.43, 5.38, 37.44], [1.44, 6.38, 37.44], [2.48, 5.31, 33.96], [-0.08, 0.73, 33.96], [2.43, 5.35, 30.5], [1.44, 6.35, 30.49], [-1.08, 1.73, 40.97], [-0.68, 3.11, 40.97], [-1.12, 1.79, 37.44], [-2.11, 2.8, 37.44], [-1.07, 1.73, 33.96], [-0.67, 3.12, 33.96], [-1.12, 1.76, 30.48], [-2.11, 2.77, 30.49], [0.7, 3.52, 40.97], [1.09, 4.91, 40.97], [0.66, 3.59, 37.44], [-0.33, 4.59, 37.44], [0.7, 3.52, 33.96], [1.1, 4.91, 33.96], [0.66, 3.56, 30.52], [-0.33, 4.56, 30.52], [-0.49, 8.3, 40.97], [-3.05, 3.71, 40.97], [-0.53, 8.37, 37.44], [-1.52, 9.37, 37.44], [-0.48, 8.3, 33.96], [-3.04, 3.72, 33.96], [-0.53, 8.34, 30.48], [-1.52, 9.34, 30.49], [-1.67, 4.12, 40.97], [-1.27, 5.51, 40.97], [-1.71, 4.18, 37.44], [-2.7, 5.19, 37.44], [-1.66, 4.12, 33.96], [-1.27, 5.51, 33.96], [-1.71, 4.16, 30.51], [-2.7, 5.16, 30.51], [0.1, 5.91, 40.97], [0.5, 7.3, 40.97], [0.06, 5.98, 37.44], [-0.93, 6.98, 37.44], [0.11, 5.91, 33.96], [0.51, 7.3, 33.96], [0.06, 5.95, 30.5], [-0.93, 6.95, 30.49], [-4.04, 4.71, 40.97], [-3.64, 6.1, 40.97], [-4.08, 4.78, 37.44], [-5.07, 5.78, 37.44], [-4.03, 4.72, 33.96], [-3.63, 6.11, 33.96], [-4.08, 4.75, 30.5], [-5.07, 5.75, 30.49], [-2.26, 6.51, 40.97], [-1.87, 7.9, 40.97], [-2.3, 6.58, 37.44], [-3.29, 7.58, 37.44], [-2.26, 6.51, 33.95], [-1.86, 7.9, 33.96], [-2.3, 6.55, 30.49], [-3.29, 7.55, 30.49], [-4.63, 7.1, 40.97], [-4.23, 8.49, 40.97], [-4.67, 7.17, 37.44], [0.26, 2.2, 37.44], [-4.62, 7.11, 33.96], [-4.23, 8.5, 33.96], [-4.67, 7.14, 30.49], [0.26, 2.17, 30.49], [-2.86, 8.9, 40.97], [-2.46, 10.29, 40.97], [-2.9, 8.97, 37.44], [-3.89, 9.97, 37.44], [-2.85, 8.9, 33.96], [-2.45, 10.29, 33.96], [-2.9, 8.94, 30.5], [-3.89, 9.94, 30.51]], "relaxed_positions_A": [[-2.96, 7.83, 7.03], [-2.96, 6.06, 7.6], [-1.48, 8.84, 7.62], [-2.96, 4.23, 7.98], [-1.48, 8.59, 9.53], [-1.48, 6.81, 10.03], [-2.96, 9.82, 9.97], [-4.44, 5.04, 10.51], [-2.96, 9.33, 11.91], [-2.96, 7.55, 12.44], [-4.44, 4.57, 12.44], [-2.96, 5.78, 12.96], [-1.48, 10.06, 14.36], [-1.48, 8.29, 14.89], [-2.96, 11.28, 14.89], [-1.48, 6.51, 15.42], [-2.96, 10.79, 16.82], [-2.96, 9.02, 17.35], [-1.48, 6.03, 17.35], [0.0, 7.25, 17.88], [-4.44, 5.55, 19.28], [-1.48, 9.75, 19.8], [-2.96, 6.77, 19.8], [-1.48, 7.98, 20.33], [-2.96, 6.28, 21.73], [-2.96, 10.49, 22.26], [-1.48, 7.5, 22.26], [0.0, 8.71, 22.78], [-1.48, 7.03, 24.2], [-4.44, 5.25, 24.66], [-2.96, 8.22, 24.72], [-1.48, 9.45, 25.16], [-2.96, 7.84, 26.72], [-2.96, 6.02, 27.11], [-1.48, 9.2, 27.08], [-2.96, 4.25, 27.62], [-0.0, 1.85, 7.03], [0.0, 0.08, 7.6], [-4.44, 8.84, 7.62], [-2.96, 10.2, 7.98], [-4.44, 8.59, 9.53], [-4.44, 6.81, 10.03], [-0.0, 3.85, 9.97], [1.48, 5.04, 10.51], [0.0, 3.35, 11.91], [0.0, 1.58, 12.44], [1.48, 4.57, 12.44], [-2.96, 11.76, 12.96], [1.48, 4.09, 14.36], [-4.44, 8.29, 14.89], [0.0, 5.3, 14.89], [-4.44, 6.51, 15.42], [0.0, 4.82, 16.82], [0.0, 3.04, 17.35], [-4.44, 6.03, 17.35], [-2.96, 7.25, 17.88], [1.48, 5.55, 19.28], [1.48, 3.78, 19.8], [0.0, 0.79, 19.8], [-4.44, 7.98, 20.33], [0.0, 0.31, 21.73], [0.0, 4.51, 22.26], [-4.44, 7.5, 22.26], [-2.96, 8.71, 22.78], [-4.44, 7.03, 24.2], [1.48, 5.25, 24.66], [0.0, 2.25, 24.72], [1.48, 3.48, 25.16], [-0.0, 1.86, 26.71], [0.0, 0.04, 27.1], [1.48, 3.22, 27.07], [-2.96, 10.23, 27.62], [-0.0, 7.83, 7.03], [0.0, 6.06, 7.6], [-1.48, 2.86, 7.62], [0.0, 4.23, 7.98], [-1.48, 2.61, 9.53], [1.48, 6.81, 10.03], [-2.96, 3.85, 9.97], [-1.48, 5.04, 10.51], [-2.96, 3.35, 11.91], [0.0, 7.55, 12.44], [-1.48, 4.57, 12.44], [0.0, 5.78, 12.96], [-1.48, 4.09, 14.36], [-1.48, 2.31, 14.89], [-2.96, 5.3, 14.89], [1.48, 6.51, 15.42], [-2.96, 4.82, 16.82], [-2.96, 3.04, 17.35], [1.48, 6.03, 17.35], [0.0, 1.27, 17.88], [-1.48, 5.55, 19.28], [-1.48, 3.78, 19.8], [0.0, 6.77, 19.8], [-1.48, 2.0, 20.33], [0.0, 6.28, 21.73], [-2.96, 4.51, 22.26], [-1.48, 1.52, 22.26], [0.0, 2.73, 22.78], [1.48, 7.03, 24.2], [-1.48, 5.25, 24.66], [0.0, 8.22, 24.72], [-1.48, 3.47, 25.16], [-0.0, 7.84, 26.72], [-0.0, 6.02, 27.11], [-1.48, 3.22, 27.08], [-0.0, 4.25, 27.62], [2.4, 5.38, 40.81], [-0.16, 0.79, 40.81], [2.36, 5.45, 37.29], [1.37, 6.45, 37.29], [2.48, 5.3, 33.92], [-0.08, 0.71, 33.92], [2.42, 5.39, 30.54], [1.43, 6.39, 30.53], [-1.15, 1.79, 40.81], [-0.76, 3.18, 40.81], [-1.19, 1.86, 37.29], [-2.18, 2.86, 37.29], [-1.07, 1.71, 33.92], [-0.67, 3.1, 33.92], [-1.13, 1.81, 30.52], [-2.12, 2.81, 30.52], [0.62, 3.59, 40.81], [1.02, 4.98, 40.81], [0.58, 3.66, 37.29], [-0.41, 4.66, 37.29], [0.71, 3.5, 33.92], [1.1, 4.89, 33.92], [0.64, 3.6, 30.56], [-0.34, 4.6, 30.56], [-0.56, 8.37, 40.81], [-3.12, 3.78, 40.81], [-0.6, 8.44, 37.29], [-1.59, 9.44, 37.29], [-0.48, 8.29, 33.92], [-3.04, 3.7, 33.92], [-0.54, 8.38, 30.52], [-1.53, 9.38, 30.53], [-1.75, 4.18, 40.81], [-1.35, 5.57, 40.81], [-1.78, 4.25, 37.29], [-2.77, 5.25, 37.29], [-1.66, 4.1, 33.92], [-1.26, 5.49, 33.92], [-1.72, 4.2, 30.55], [-2.71, 5.2, 30.54], [0.03, 5.98, 40.81], [0.43, 7.37, 40.81], [-0.01, 6.05, 37.29], [-1.0, 7.05, 37.29], [0.12, 5.9, 33.92], [0.51, 7.28, 33.92], [0.05, 5.99, 30.54], [-0.94, 6.99, 30.52], [-4.11, 4.78, 40.81], [-3.72, 6.17, 40.81], [-4.15, 4.85, 37.29], [-5.14, 5.85, 37.29], [-4.03, 4.7, 33.92], [-3.63, 6.09, 33.92], [-4.09, 4.79, 30.54], [-5.08, 5.79, 30.53], [-2.34, 6.58, 40.81], [-1.94, 7.96, 40.81], [-2.38, 6.64, 37.29], [-3.37, 7.65, 37.29], [-2.25, 6.49, 33.92], [-1.86, 7.88, 33.92], [-2.32, 6.58, 30.53], [-3.3, 7.59, 30.53], [-4.71, 7.17, 40.81], [-4.31, 8.56, 40.81], [-4.74, 7.24, 37.29], [0.19, 2.27, 37.29], [-4.62, 7.09, 33.92], [-4.22, 8.48, 33.92], [-4.68, 7.18, 30.53], [0.25, 2.21, 30.53], [-2.93, 8.97, 40.81], [-2.53, 10.36, 40.81], [-2.97, 9.03, 37.29], [-3.96, 10.04, 37.29], [-2.84, 8.88, 33.92], [-2.45, 10.27, 33.92], [-2.91, 8.98, 30.54], [-3.9, 9.98, 30.55]], "largest_force_eV_per_A": 0.111}, "notes_on_the_results": {"warnings": ["C has few states at its Fermi level, which its faces, strain or doping can therefore move, and it's calculated without spin–orbit coupling. On this k-mesh its slab shows a gap of 0.24 eV, within which that level is unsure, and the standard errors allow half of it."]}, "run_times": ["structure search with the learned potential PET-MAD and D3 (188 atoms): 755 s on 16 vCPUs (AMD EPYC).", "r²SCAN+rVV10 potentials and edges of a bulk crystal in our DFT code (4 atoms): 4 s on 16 vCPUs (AMD EPYC).", "HSE06 band edges of a bulk crystal in our DFT code (4 atoms): 13 s on 16 vCPUs (Intel Xeon).", "r²SCAN+rVV10 relaxation of a slab in our DFT code, 3 runs (80 to 188 atoms): 40 to 691 s each on 16 vCPUs (AMD EPYC).", "r²SCAN+rVV10 single point of a slab in our DFT code, 2 runs (108 to 188 atoms): 230 to 485 s each on 60 vCPUs (Intel Xeon).", "r²SCAN+rVV10 single point of a slab in our DFT code (80 atoms): 167 s on 16 vCPUs (Intel Xeon)."]}